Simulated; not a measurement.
{"material": "I4/m Ti₅Te₄(110) on R-3c AlF₃(11-20)", "family": "metals on semiconductors and insulators", "design": {"substrate": "AlF3", "film": "Ti5Te4", "fit": 1}, "method": "One abrupt interface between two stoichiometric slabs in vacuum, at 0 K, with the film strained to the substrate. Indices are on the axes of each space group's standard setting. Each crystal was relaxed beforehand in r²SCAN+rVV10 in VASP. The learned potential PET-MAD ranked its faces and endings, and with D3 chose the arrangement, and but for magnetic metals and some other magnets set the film's thinning and inner displacements and each slab's far face, which DFT holds as they are. r²SCAN+rVV10 in our DFT code (PAW, 480 eV, dipole correction) relaxed up to 6 Å on each side of the interface, and the same atoms of each slab alone, for up to three pairs of endings. The values are those of the pair with the highest work of separation less the cost of its two cuts, which is the potential's less what the bare slabs gain in DFT. Band edges are those of the unstrained bulk crystals in HSE06, plus any spin–orbit shift from r²SCAN in VASP, lined up by the atoms' potentials in each slab's middle, and followed to the interface along any field there.", "check_against_measurements": {"summary": "The barriers were compared with published measurements on 249 pairs, whatever face was measured and with a pair's two barriers related by its measured gap, and were 0.45 eV off for electrons and 0.53 for holes (root mean square), with the largest misses on wide gaps. Their differences between two substrates under one metal beat predicting none, though for electrons only narrowly without the gaps of over 5 eV, but those between two metals on one substrate didn't: they were 0.44 eV off against 0.38, though 70% of those measured at 0.2 eV or more had the right sign. The works were compared with those of 62 pairs, mostly from liquid drops on ceramics or glass and then raised by 28% (the median by which the solid metals' calculated surface energies exceed their liquids' measured surface tensions), and were 0.76 J/m² too high on average, most of all on nitrides, SiC and diamond, and their differences were worse than predicting none (1.04 against 0.54 J/m²). The dipole is unchecked. Where two metals' barriers were calculated to differ by 0.65 eV or more, the measured difference was typically a third of that, so a ranking of metals is the calculation's, and may not hold in real contacts. The 25 electron barriers that were calculated at 0.6 eV or less, with 1.5 eV or more for holes, were 0.5 eV too low on average. About a fifth of the library was added after this comparison: most of its magnets, ordered alloys and semimetals, every crystal of over 24 atoms, and those with Pr, Nd or a noble gas. Eleven electron barriers with those metals, seven of them Cr's, were then 0.77 eV off, or 0.43 without Cr on BN, which was 2.2 eV too low. Three more were stopped unfinished.", "properties": {"electron barrier": {"bar": "missed, with an error in a change of substrate of 0.63 eV, against a bar of 0.40 and 1.31 for predicting no change", "least_change_taken_as_resolved": "0.65 eV"}, "hole barrier": {"bar": "missed, with an error in a change of substrate of 0.80 eV, against a bar of 0.40 and 1.71 for predicting no change", "least_change_taken_as_resolved": "0.8 eV"}}, "failed": {"a barrier's change between two metals on one substrate": "an error of 0.44 eV, against a bar of 0.40 and 0.38 for predicting no change", "work of separation": "an error in a change of 1.04 J/m², against a bar of 0.45 and 0.54 for predicting no change"}}, "known_limit": "Against measurements of liquid metals on crystals with a gap, this method's works of separation did worse than predicting no change. They are those of ideal, clean faces, and can be many times the measured ones, above all on diamond, SiC and nitrides. Our DFT code often warns that a k-mesh, which is shifted off Γ, lacks the crystal's symmetry. For 107 bulk crystals with that warning, the HSE06 gaps were within 0.1 eV of VASP's. Its effect on the slabs is untested.", "warnings": ["Nothing tests how far the two crystals would react in time, or whether this interface could be grown. Other faces, endings or oxygen contents can give very different values."], "caution": "Some of these results are doubtful; see the notes after them.", "substrate": {"formula": "AlF3", "space_group": "R-3c", "lattice_lengths_A": [4.795, 4.795, 12.48], "face": "(11-20)", "cells_in_the_ending": 1, "outer_planes_before_relaxing": "F₂, F at 0.5 Å, Al₂ at 1.0 Å, F at 1.4 Å", "on_the_relaxed_bare_face": "each element's outermost atom lies at a depth of 0.0 Å for F and 1.4 Å for Al", "hse06_gap_eV": 10.75, "r2scan_rvv10_gap_without_spin_orbit_coupling_eV": 9.22, "spin_orbit_coupling_included": false, "bare_ionisation_energy_eV": 13.94, "bare_electron_affinity_eV": 3.19}, "film": {"formula": "Ti5Te4", "space_group": "I4/m", "lattice_lengths_A": [10.152, 10.152, 3.738], "face": "(110)", "cells_in_the_ending": 1, "outer_planes_before_relaxing": "TiTe, Te at 0.8 Å, Ti at 2.0 Å, Ti at 2.4 Å", "on_the_relaxed_bare_face": "each element's outermost atom lies at a depth of 0.0 Å for Te and 0.5 Å for Ti", "note": "The lattice lengths are the unstrained crystal's, and the bare levels the strained film's.", "bare_work_function_eV": 3.77}, "fit": "4 cells of Ti₅Te₄(110) on 3 of AlF₃(11-20), with [1-1-3] along [1-102], in 103.6 Å² and 264 atoms; the film is strained by +0.9% and −4.2% in the plane and +1.3% along its normal", "values": {"electron_barrier_eV": 0.86, "hole_barrier_eV": 9.88, "work_of_separation_J_per_m2": 0.36, "shortest_distance_across_A": 2.21, "interface_dipole_eV": -0.29}, "standard_errors": {}, "definitions": {"electron_barrier_eV": "The substrate's conduction edge less the Fermi level.", "hole_barrier_eV": "The Fermi level less the substrate's valence edge.", "work_of_separation_J_per_m2": "The energy to part the interface into two relaxed slabs, with the film still strained.", "shortest_distance_across_A": "The shortest distance between an atom of the substrate and one of the film.", "interface_dipole_eV": "How far joining raises the film's levels against the substrate's, from where a common vacuum level puts them."}, "search": ["the learned potential PET-MAD, with D3's dispersion, relaxed 32 placings, and has a work of separation of 0.66 J/m² for this one", "AlF₃ ends, before relaxing and in one cell of its face, in F₂, F at 0.5 Å, Al₂ at 1.0 Å, F at 1.4 Å", "Ti₅Te₄ ends, before relaxing and in one cell of its face, in TiTe, Te at 0.8 Å, Ti at 2.0 Å, Ti at 2.4 Å"], "other_endings": [], "bonding": "shortest distance across 2.21 Å (Ti–F, the film's atom first); contacts within 1.17 times their covalent radii and 0.7 Å of both atoms' shortest: Ti–F 2.9 per nm² at 2.21–2.36 Å", "structure": {"cell_A": [[5.392, 6.914, 0.0], [-9.598, 6.914, 0.0], [0.0, 0.0, 48.0]], "symbols": "F F F Al Al F F F F F F Al Al F F F F F F Al Al F F F F F F Al Al F F F F F F Al Al F F F F F F Al Al F F F F F F Al Al F F F F F F Al Al F F F F F F Al Al F F F F F F Al Al F F F F F F Al Al F F F F F F Al Al F F F F F F Al Al F F F F F F Al Al F F F F F F Al Al F F F F F F Al Al F F F F F F Al Al F F F F F F Al Al F F F F F F Al Al F F F F F F Al Al F F F F F F Al Al F F F F F F Al Al F F F F F F Al Al F F F F F F Al Al F F F Te Ti Te Ti Ti Ti Te Ti Te Te Ti Te Ti Ti Ti Te Ti Te Te Ti Te Ti Ti Ti Te Ti Te Te Ti Te Ti Ti Ti Te Ti Te Te Ti Te Ti Ti Ti Te Ti Te Te Ti Te Ti Ti Ti Te Ti Te Te Ti Te Ti Ti Ti Te Ti Te Te Ti Te Ti Ti Ti Te Ti Te", "substrate_atoms": 192, "positions_from_the_learned_potential_A": [[-1.37, 9.85, 7.1], [-2.99, 7.42, 7.28], [-7.17, 5.19, 8.14], [-2.15, 6.93, 8.61], [-1.87, 10.36, 8.58], [-1.96, 8.64, 9.22], [-3.42, 10.67, 9.4], [-5.57, 6.61, 9.4], [-8.14, 6.53, 10.02], [-0.84, 10.73, 9.95], [0.51, 8.64, 10.46], [-4.78, 3.45, 10.92], [0.37, 6.92, 10.93], [-4.71, 5.18, 11.39], [-1.12, 7.25, 11.86], [-2.89, 10.03, 11.86], [-0.41, 10.02, 12.37], [-3.61, 7.25, 12.39], [-7.2, 5.19, 12.84], [-2.1, 6.91, 13.33], [-1.91, 10.37, 13.33], [-2.0, 8.64, 13.81], [-3.39, 10.72, 14.28], [-5.62, 6.56, 14.28], [-8.12, 6.56, 14.77], [-0.89, 10.72, 14.77], [0.49, 8.64, 15.24], [-4.8, 3.46, 15.73], [0.4, 6.91, 15.73], [-4.7, 5.19, 16.21], [-1.09, 7.26, 16.68], [-2.92, 10.02, 16.68], [-0.42, 10.02, 17.17], [-3.58, 7.26, 17.17], [-7.2, 5.19, 17.64], [-2.1, 6.91, 18.12], [-1.91, 10.37, 18.12], [-2.0, 8.64, 18.61], [-3.39, 10.72, 19.08], [-5.62, 6.56, 19.08], [-8.12, 6.56, 19.56], [-0.89, 10.72, 19.56], [0.49, 8.64, 20.04], [-4.8, 3.46, 20.52], [0.4, 6.91, 20.52], [-4.7, 5.19, 21.06], [-1.11, 7.27, 21.48], [-2.92, 10.01, 21.53], [-0.38, 10.04, 22.04], [-3.63, 7.27, 22.03], [-1.83, 12.09, 22.56], [-2.12, 6.92, 22.9], [-1.89, 10.34, 22.94], [-1.97, 8.62, 23.44], [-3.35, 10.66, 23.98], [-5.58, 6.56, 23.79], [-8.01, 6.63, 24.49], [-0.92, 10.64, 24.55], [0.61, 8.64, 24.68], [-4.52, 10.39, 25.29], [-4.65, 6.89, 25.21], [-4.16, 12.08, 25.72], [-0.39, 7.43, 26.56], [-5.08, 10.05, 26.87], [-6.37, 9.85, 7.1], [-7.99, 7.42, 7.28], [2.83, 5.19, 8.14], [-7.15, 6.93, 8.61], [-6.87, 10.36, 8.58], [-6.95, 8.64, 9.22], [1.18, 3.76, 9.4], [4.42, 6.61, 9.4], [1.86, 6.53, 10.02], [-5.83, 10.73, 9.95], [-4.49, 8.64, 10.46], [-4.38, 10.36, 10.92], [-4.62, 6.92, 10.93], [-4.31, 12.09, 11.39], [-6.11, 7.25, 11.86], [1.71, 3.12, 11.86], [-5.41, 10.02, 12.37], [-8.61, 7.25, 12.39], [2.8, 5.19, 12.84], [-7.1, 6.91, 13.33], [2.7, 3.46, 13.33], [-7.0, 8.64, 13.81], [1.21, 3.81, 14.28], [4.38, 6.56, 14.28], [1.88, 6.56, 14.77], [-5.89, 10.72, 14.77], [-4.5, 8.64, 15.24], [-4.4, 10.37, 15.73], [-4.6, 6.91, 15.73], [-4.3, 12.1, 16.21], [-6.08, 7.26, 16.68], [1.68, 3.11, 16.68], [-5.42, 10.02, 17.17], [-8.58, 7.26, 17.17], [2.8, 5.19, 17.64], [-7.1, 6.91, 18.12], [2.7, 3.46, 18.12], [-7.0, 8.64, 18.61], [1.21, 3.81, 19.08], [4.38, 6.56, 19.08], [1.88, 6.56, 19.56], [-5.89, 10.72, 19.56], [-4.5, 8.64, 20.04], [-4.4, 10.37, 20.52], [-4.6, 6.91, 20.52], [-4.31, 12.1, 21.06], [-6.12, 7.27, 21.47], [1.69, 3.07, 21.48], [-5.38, 10.03, 22.02], [-8.62, 7.26, 22.03], [2.76, 5.19, 22.46], [-7.11, 6.93, 22.89], [-6.9, 10.36, 22.87], [-6.96, 8.65, 23.43], [1.24, 3.81, 23.9], [4.39, 6.5, 23.81], [1.99, 6.6, 24.48], [-5.98, 10.71, 24.42], [-4.29, 8.65, 24.95], [0.17, 3.46, 25.24], [5.38, 6.91, 25.18], [0.36, 5.18, 25.74], [-5.73, 7.3, 26.42], [0.39, 2.98, 26.86], [-1.77, 2.94, 7.1], [2.01, 7.42, 7.28], [-2.17, 5.19, 8.14], [2.84, 6.93, 8.61], [-2.27, 3.44, 8.58], [-2.35, 1.73, 9.22], [-3.82, 3.76, 9.4], [-0.57, 6.61, 9.4], [-3.14, 6.53, 10.02], [-1.23, 3.81, 9.95], [0.11, 1.72, 10.46], [0.22, 3.45, 10.92], [5.37, 6.92, 10.93], [0.29, 5.18, 11.39], [3.88, 7.25, 11.86], [-3.29, 3.12, 11.86], [-0.81, 3.11, 12.37], [1.39, 7.25, 12.39], [-2.2, 5.19, 12.84], [2.89, 6.91, 13.33], [-2.3, 3.46, 13.33], [-2.4, 1.73, 13.81], [-3.78, 3.81, 14.28], [-0.62, 6.56, 14.28], [-3.12, 6.56, 14.77], [-1.28, 3.81, 14.77], [0.1, 1.73, 15.24], [0.2, 3.46, 15.73], [-0.0, 0.0, 15.73], [0.3, 5.19, 16.21], [3.91, 7.26, 16.68], [-3.32, 3.11, 16.68], [-0.82, 3.11, 17.17], [1.41, 7.26, 17.17], [-2.2, 5.19, 17.64], [2.89, 6.91, 18.12], [-2.3, 3.46, 18.12], [-2.4, 1.73, 18.61], [-3.78, 3.81, 19.08], [-0.62, 6.56, 19.08], [-3.12, 6.56, 19.56], [-1.28, 3.81, 19.56], [0.1, 1.73, 20.04], [0.2, 3.46, 20.52], [-0.0, 0.0, 20.52], [0.3, 5.18, 21.06], [3.89, 7.28, 21.47], [-3.29, 3.07, 21.48], [-0.76, 3.11, 22.04], [1.37, 7.27, 22.03], [-2.19, 5.18, 22.47], [2.88, 6.92, 22.89], [-2.28, 3.43, 22.88], [-2.36, 1.72, 23.43], [-3.75, 3.84, 23.84], [-0.63, 6.52, 23.85], [-3.06, 6.59, 24.47], [-1.38, 3.77, 24.5], [0.19, 1.74, 24.71], [-4.7, 3.43, 25.23], [0.4, 6.91, 25.2], [-4.61, 5.16, 25.73], [4.45, 7.33, 26.5], [-3.93, 2.98, 26.7], [1.98, 9.08, 40.9], [2.18, 4.09, 40.41], [0.28, 6.05, 40.12], [0.12, 8.47, 38.87], [-5.54, 10.61, 38.4], [2.15, 5.83, 38.04], [1.99, 8.27, 36.81], [0.09, 10.19, 36.16], [0.28, 5.29, 36.0], [0.11, 9.07, 33.62], [0.31, 4.17, 33.47], [2.14, 6.08, 32.8], [2.01, 8.53, 31.6], [2.21, 3.74, 31.2], [0.27, 5.8, 30.73], [0.1, 8.27, 29.58], [-3.53, 3.3, 29.01], [2.2, 5.27, 28.71], [0.33, 2.16, 40.9], [-3.67, 11.0, 40.41], [4.03, 6.05, 40.12], [-1.53, 1.56, 38.87], [-1.79, 10.61, 38.4], [-3.7, 12.75, 38.04], [0.35, 1.35, 36.81], [-1.56, 3.28, 36.16], [4.03, 5.29, 36.0], [-1.54, 2.16, 33.62], [-5.54, 11.08, 33.47], [-3.72, 13.02, 32.82], [0.34, 1.65, 31.56], [-3.67, 10.65, 31.25], [4.01, 5.89, 30.77], [-1.56, 1.41, 29.5], [0.32, 3.32, 29.05], [-3.65, 12.24, 28.84], [-1.77, 9.08, 40.9], [-1.57, 4.09, 40.41], [-3.47, 6.05, 40.12], [-3.63, 8.47, 38.87], [0.31, 3.7, 38.4], [-1.59, 5.83, 38.04], [-1.75, 8.27, 36.81], [-3.66, 10.19, 36.16], [-3.46, 5.29, 36.0], [-3.64, 9.07, 33.62], [-3.44, 4.17, 33.47], [-1.59, 6.08, 32.8], [-1.77, 8.53, 31.61], [-1.59, 3.73, 31.2], [-3.46, 5.86, 30.77], [-3.62, 8.29, 29.54], [-1.78, 10.26, 29.28], [-1.64, 5.23, 28.71], [-5.52, 9.08, 40.9], [-5.32, 4.09, 40.41], [-7.22, 6.05, 40.12], [-7.38, 8.47, 38.87], [-3.44, 3.7, 38.4], [-5.34, 5.83, 38.04], [-5.5, 8.27, 36.81], [2.19, 3.28, 36.16], [-7.21, 5.29, 36.0], [-7.39, 9.07, 33.62], [-1.79, 11.08, 33.47], [-5.33, 6.1, 32.84], [-5.51, 8.54, 31.6], [0.1, 10.65, 31.25], [-7.2, 5.9, 30.82], [-7.35, 8.32, 29.5], [-5.47, 10.25, 29.05], [-5.36, 5.29, 28.82]], "relaxed_positions_A": [[-1.37, 9.85, 7.1], [-2.99, 7.42, 7.28], [-7.17, 5.19, 8.14], [-2.15, 6.93, 8.61], [-1.87, 10.36, 8.58], [-1.96, 8.64, 9.22], [-3.42, 10.67, 9.4], [-5.57, 6.61, 9.4], [-8.14, 6.53, 10.02], [-0.84, 10.73, 9.95], [0.51, 8.64, 10.46], [-4.78, 3.45, 10.92], [0.37, 6.92, 10.93], [-4.71, 5.18, 11.39], [-1.12, 7.25, 11.86], [-2.89, 10.03, 11.86], [-0.41, 10.02, 12.37], [-3.61, 7.25, 12.39], [-7.2, 5.19, 12.84], [-2.1, 6.91, 13.33], [-1.91, 10.37, 13.33], [-2.0, 8.64, 13.81], [-3.39, 10.72, 14.28], [-5.62, 6.56, 14.28], [-8.12, 6.56, 14.77], [-0.89, 10.72, 14.77], [0.49, 8.64, 15.24], [-4.8, 3.46, 15.73], [0.4, 6.91, 15.73], [-4.7, 5.19, 16.21], [-1.09, 7.26, 16.68], [-2.92, 10.02, 16.68], [-0.42, 10.02, 17.17], [-3.58, 7.26, 17.17], [-7.2, 5.19, 17.64], [-2.1, 6.91, 18.12], [-1.91, 10.37, 18.12], [-2.0, 8.64, 18.61], [-3.39, 10.72, 19.08], [-5.62, 6.56, 19.08], [-8.12, 6.56, 19.56], [-0.89, 10.72, 19.56], [0.49, 8.64, 20.04], [-4.8, 3.46, 20.52], [0.4, 6.91, 20.52], [-4.7, 5.18, 21.01], [-1.11, 7.25, 21.44], [-2.93, 10.04, 21.53], [-0.41, 10.04, 21.99], [-3.6, 7.27, 21.97], [-1.81, 12.08, 22.52], [-2.12, 6.9, 22.91], [-1.88, 10.35, 22.99], [-1.96, 8.62, 23.39], [-3.31, 10.65, 24.02], [-5.55, 6.6, 23.75], [-8.07, 6.64, 24.43], [-0.85, 10.63, 24.49], [0.63, 8.64, 24.76], [-4.49, 10.4, 25.39], [-4.67, 6.91, 25.24], [-4.25, 12.13, 25.7], [-0.74, 7.42, 26.35], [-5.27, 10.07, 26.84], [-6.37, 9.85, 7.1], [-7.99, 7.42, 7.28], [2.83, 5.19, 8.14], [-7.15, 6.93, 8.61], [-6.87, 10.36, 8.58], [-6.95, 8.64, 9.22], [1.18, 3.76, 9.4], [4.42, 6.61, 9.4], [1.86, 6.53, 10.02], [-5.83, 10.73, 9.95], [-4.49, 8.64, 10.46], [-4.38, 10.36, 10.92], [-4.62, 6.92, 10.93], [-4.31, 12.09, 11.39], [-6.11, 7.25, 11.86], [1.71, 3.12, 11.86], [-5.41, 10.02, 12.37], [-8.61, 7.25, 12.39], [2.8, 5.19, 12.84], [-7.1, 6.91, 13.33], [2.7, 3.46, 13.33], [-7.0, 8.64, 13.81], [1.21, 3.81, 14.28], [4.38, 6.56, 14.28], [1.88, 6.56, 14.77], [-5.89, 10.72, 14.77], [-4.5, 8.64, 15.24], [-4.4, 10.37, 15.73], [-4.6, 6.91, 15.73], [-4.3, 12.1, 16.21], [-6.08, 7.26, 16.68], [1.68, 3.11, 16.68], [-5.42, 10.02, 17.17], [-8.58, 7.26, 17.17], [2.8, 5.19, 17.64], [-7.1, 6.91, 18.12], [2.7, 3.46, 18.12], [-7.0, 8.64, 18.61], [1.21, 3.81, 19.08], [4.38, 6.56, 19.08], [1.88, 6.56, 19.56], [-5.89, 10.72, 19.56], [-4.5, 8.64, 20.04], [-4.4, 10.37, 20.52], [-4.6, 6.91, 20.52], [-4.31, 12.1, 21.01], [-6.12, 7.25, 21.44], [1.68, 3.1, 21.48], [-5.41, 10.02, 21.95], [-8.6, 7.25, 21.98], [2.76, 5.18, 22.43], [-7.1, 6.92, 22.92], [-6.89, 10.36, 22.9], [-6.98, 8.64, 23.38], [1.28, 3.8, 23.93], [4.4, 6.52, 23.76], [1.93, 6.58, 24.41], [-5.88, 10.66, 24.34], [-4.19, 8.66, 25.05], [0.19, 3.46, 25.28], [5.33, 6.93, 25.2], [0.35, 5.19, 25.71], [-5.94, 7.33, 26.23], [0.42, 2.95, 26.85], [-1.77, 2.94, 7.1], [2.01, 7.42, 7.28], [-2.17, 5.19, 8.14], [2.84, 6.93, 8.61], [-2.27, 3.44, 8.58], [-2.35, 1.73, 9.22], [-3.82, 3.76, 9.4], [-0.57, 6.61, 9.4], [-3.14, 6.53, 10.02], [-1.23, 3.81, 9.95], [0.11, 1.72, 10.46], [0.22, 3.45, 10.92], [5.37, 6.92, 10.93], [0.29, 5.18, 11.39], [3.88, 7.25, 11.86], [-3.29, 3.12, 11.86], [-0.81, 3.11, 12.37], [1.39, 7.25, 12.39], [-2.2, 5.19, 12.84], [2.89, 6.91, 13.33], [-2.3, 3.46, 13.33], [-2.4, 1.73, 13.81], [-3.78, 3.81, 14.28], [-0.62, 6.56, 14.28], [-3.12, 6.56, 14.77], [-1.28, 3.81, 14.77], [0.1, 1.73, 15.24], [0.2, 3.46, 15.73], [0.0, 0.0, 15.73], [0.3, 5.19, 16.21], [3.91, 7.26, 16.68], [-3.32, 3.11, 16.68], [-0.82, 3.11, 17.17], [1.41, 7.26, 17.17], [-2.2, 5.19, 17.64], [2.89, 6.91, 18.12], [-2.3, 3.46, 18.12], [-2.4, 1.73, 18.61], [-3.78, 3.81, 19.08], [-0.62, 6.56, 19.08], [-3.12, 6.56, 19.56], [-1.28, 3.81, 19.56], [0.1, 1.73, 20.04], [0.2, 3.46, 20.52], [0.0, 0.0, 20.52], [0.3, 5.18, 21.01], [3.88, 7.26, 21.43], [-3.3, 3.1, 21.47], [-0.79, 3.12, 21.99], [1.38, 7.27, 21.98], [-2.21, 5.17, 22.44], [2.88, 6.91, 22.9], [-2.29, 3.44, 22.91], [-2.37, 1.72, 23.37], [-3.73, 3.81, 23.87], [-0.6, 6.53, 23.78], [-3.08, 6.6, 24.41], [-1.32, 3.75, 24.43], [0.23, 1.74, 24.69], [-4.68, 3.45, 25.32], [0.35, 6.91, 25.22], [-4.6, 5.2, 25.7], [4.19, 7.4, 26.3], [-3.74, 3.02, 26.66], [2.0, 9.08, 40.82], [2.2, 4.09, 40.33], [0.3, 6.06, 40.04], [0.14, 8.47, 38.78], [-5.52, 10.61, 38.32], [2.17, 5.83, 37.96], [2.01, 8.27, 36.73], [0.11, 10.2, 36.07], [0.3, 5.29, 35.92], [0.13, 9.07, 33.54], [0.33, 4.17, 33.39], [2.16, 6.08, 32.71], [2.03, 8.51, 31.51], [2.23, 3.73, 31.12], [0.28, 5.89, 30.66], [0.13, 8.29, 29.46], [-3.45, 3.3, 28.99], [2.19, 5.32, 28.65], [0.35, 2.16, 40.82], [-3.65, 11.0, 40.33], [4.05, 6.06, 40.04], [-1.51, 1.56, 38.78], [-1.77, 10.61, 38.32], [-3.68, 12.75, 37.96], [0.37, 1.35, 36.73], [-1.54, 3.28, 36.07], [4.05, 5.29, 35.92], [-1.52, 2.16, 33.54], [-5.52, 11.08, 33.39], [-3.69, 13.01, 32.72], [0.37, 1.61, 31.49], [-3.69, 10.65, 31.15], [4.03, 5.94, 30.67], [-1.52, 1.41, 29.43], [0.36, 3.32, 29.06], [-3.61, 12.22, 28.74], [-1.75, 9.08, 40.82], [-1.55, 4.09, 40.33], [-3.45, 6.06, 40.04], [-3.61, 8.47, 38.78], [0.33, 3.7, 38.32], [-1.57, 5.83, 37.96], [-1.73, 8.27, 36.73], [-3.64, 10.2, 36.07], [-3.44, 5.29, 35.92], [-3.62, 9.07, 33.54], [-3.42, 4.17, 33.39], [-1.57, 6.08, 32.72], [-1.74, 8.51, 31.51], [-1.57, 3.73, 31.13], [-3.44, 5.92, 30.69], [-3.6, 8.31, 29.43], [-1.75, 10.25, 29.21], [-1.59, 5.25, 28.67], [-5.5, 9.08, 40.82], [-5.3, 4.09, 40.33], [-7.2, 6.06, 40.04], [-7.36, 8.47, 38.78], [-3.42, 3.7, 38.32], [-5.32, 5.83, 37.96], [-5.48, 8.27, 36.73], [2.21, 3.28, 36.07], [-7.19, 5.29, 35.92], [-7.37, 9.07, 33.54], [-1.77, 11.08, 33.39], [-5.32, 6.08, 32.74], [-5.48, 8.5, 31.5], [0.16, 10.64, 31.15], [-7.18, 5.93, 30.72], [-7.34, 8.31, 29.43], [-5.51, 10.26, 29.03], [-5.34, 5.29, 28.74]], "largest_force_eV_per_A": 0.171}, "notes_on_the_results": {"warnings": ["The joined cell has rearranged, moving an atom of F in AlF₃ by 2.4 Å, and another search could end elsewhere."]}, "run_times": ["structure search with the learned potential PET-MAD and D3 (264 atoms): 1,195 s on 16 vCPUs (AMD EPYC).", "r²SCAN+rVV10 potentials and edges of a bulk crystal in our DFT code (8 atoms): 9 s on 16 vCPUs (AMD EPYC).", "HSE06 band edges of a bulk crystal in our DFT code (8 atoms): 10 s on 16 vCPUs (Intel Xeon).", "r²SCAN+rVV10 relaxation of a slab in our DFT code, 3 runs (72 to 264 atoms): 141 to 1,480 s each on 16 vCPUs (Intel Xeon).", "r²SCAN+rVV10 single point of a slab in our DFT code (264 atoms): 385 s on 60 vCPUs (Intel Xeon).", "r²SCAN+rVV10 single point of a slab in our DFT code, 2 runs (72 to 192 atoms): 105 to 243 s each on 16 vCPUs (Intel Xeon)."]}